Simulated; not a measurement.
{"formula": "CeRh2Sn", "space_group": "Amm2", "property": "electric field gradients and quadrupole couplings", "method": {"name": "r²SCAN", "program": "dft", "known_error": "In our tests on 74 crystals, 83 quadrupole couplings of various elements lay typically 10% from the measured ones, and within 25% four times in five, though small ones can be far off."}, "notes": ["The gradients are for atoms at rest. Vzz is the tensor's principal value of largest size. A site's number counts its element's sites in the structure's order.", "Spin–orbit coupling is left out, which can move the gradients at and beside Ce and Sn. In our tests it moved some heavy elements' by next to nothing, and Bi's in Bi₂Se₃ by over half.", "The remaining notes are on the crystal's structure and ground state.", "r²SCAN leaves the 4f electron of trivalent Ce at the Fermi level, which can make an insulator a metal. A partly filled 4f shell has several states in r²SCAN, and a calculation can end in one that is up to 0.1 eV per atom above the lowest."], "caution": "Some of these results are doubtful; see the notes after them.", "structure": {"cell": {"a": 4.208, "b": 3.72, "c": 9.866}, "sites": [["Ce", "2a", 0, 0, 0], ["Rh", "2a", 0, 0, 0.2567], ["Rh", "2b", 0.5, 0, 0.4379], ["Sn", "2b", 0.5, 0, 0.7135]], "relaxed_in": "r²SCAN", "starting_structure": "a guess, made by putting other elements into another crystal's structure, and relaxing or resizing it with learned potentials"}, "values": {"sites": {"Ce": {"Vzz_1e21_V_per_m2": null}, "Rh1": {"Vzz_1e21_V_per_m2": 14.8, "asymmetry": 0.76, "Vzz_axis": "along c (towards a neighbouring Ce)"}, "Rh2": {"Vzz_1e21_V_per_m2": -12.8, "asymmetry": 0.13, "Vzz_axis": "along c (towards a neighbouring Sn)"}, "Sn": {"Vzz_1e21_V_per_m2": 10.7, "asymmetry": 0.57}}}, "ground_state": {"method": "r²SCAN", "program": "dft", "energy_above_hull_meV_per_atom": 0, "magnetic_order": "none"}, "notes_on_the_results": {"notes": ["In 10²¹ V/m², Vzz comes out as −8.35 (asymmetry 0.35) at Ce. That isn't given as a value, since the f shell may be partly filled, and this calculation can't be relied on for which of its orbitals are filled.", "By Löwdin's projections, Rh1's d orbitals hold 8.43 electrons, and dxy + dx²−y² − (dxz + dyz)/2 − dz² is +0.04, with z along the axis of Vzz; Rh2's d orbitals hold 8.41 electrons, and dxy + dx²−y² − (dxz + dyz)/2 − dz² is +0.04, with z along the axis of Vzz. These counts move charge from anions to cations, so they compare only between sites with like neighbours, and to about 0.03 electron. A positive imbalance makes Vzz more positive, but uneven p orbitals, which aren't counted, often outweigh it.", "At Sn, a coarser mesh of k-points may change the gradient by up to a quarter, or by 0.04 × 10²¹ V/m² where it is small."]}, "run_times": {"this_property": ["r²SCAN single point with electric field gradients, 2 runs (4 atoms): 65 s (5,040 k-points) and 2.0 min (12,960 k-points) on 16 vCPUs (Intel Xeon).", "r²SCAN single point (4 atoms, 2,880 k-points): 80 s on 4 vCPUs (AMD EPYC).", "Together these used 55 vCPU-minutes."]}}